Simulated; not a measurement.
{"formula": "(ClO2)RhF5", "space_group": "P2_1/c", "property": "Bader charges", "method": {"name": "r²SCAN+rVV10, with Bader's analysis of the density", "program": "our DFT code", "known_error": "In our tests on over 100 crystals, our DFT code's and VASP's mean charges of an element differed by 0.01 e in the median, and by about 0.3 e at most, in perchlorates, where our DFT code's match a calculation with all the electrons."}, "notes": ["Sites are numbered by element in the order of the structure's list, and are given only where an element's atoms differ by 0.05 e or more.", "A Bader charge is not an oxidation state: in a salt it's usually smaller, and in an alloy it also counts how the atoms share the space.", "Our own script averages the atoms' charges, and gives any maximum of the density on a bond between two like atoms of a non-metal or metalloid to those atoms.", "The remaining notes are on the crystal's structure and ground state.", "Without a U, the gap in r²SCAN+rVV10 of a compound with moments on an open d shell can be several times too narrow.", "r²SCAN+rVV10 can choose the wrong magnetic order, or give one to a crystal that really has none."], "caution": "The crystal's structure or ground state is in some doubt; see the notes after the results.", "structure": {"cell": {"a": 7.355, "b": 4.986, "c": 14.299, "beta": 117.1}, "sites": [["Rh", "4e", 0.0733, 0.0026, 0.3521], ["Cl", "4e", 0.3084, 0.4975, 0.5987], ["O", "4e", 0.3857, 0.1457, 0.1949], ["O", "4e", 0.4533, 0.6409, 0.5784], ["F", "4e", 0.0441, 0.6939, 0.4176], ["F", "4e", 0.1042, 0.1606, 0.7884], ["F", "4e", 0.1686, 0.6403, 0.1485], ["F", "4e", 0.25, 0.1435, 0.4886], ["F", "4e", 0.303, 0.6319, 0.8464]], "relaxed_in": "r²SCAN+rVV10", "starting_structure": "a guess, made by putting other elements into another crystal's structure, and relaxing or resizing it with learned potentials"}, "values": {"mean_charges_e": {"Rh": 2.04, "Cl": 2.42, "O": -0.86, "F": -0.55}, "charges_of_unlike_sites_e": {"F1": -0.55, "F2": -0.57, "F3": -0.56, "F4": -0.54, "F5": -0.51}, "mean_basin_volumes_Å3": {"Rh": 10.5, "Cl": 9.9, "O": 14.9, "F": 13.3}}, "ground_state": {"method": "r²SCAN+rVV10", "program": "our DFT code", "energy_above_hull_meV_per_atom": 0, "magnetic_order": "ferromagnetic", "kind_of_order_is_decided_in_this_method": false}, "notes_on_the_results": {"notes": ["The remaining notes are on the crystal's structure and ground state.", "The magnetic order is undecided, since the lowest states are too close to rank with confidence.", "The gap depends on the order: in r²SCAN+rVV10 and on the same k-points, another state, with opposed spins and no net moment, has a gap that is 0.05 eV wider.", "The ground state leaves out spin–orbit coupling, which is strong on Rh, and can change or remove the moments, and with them the order and any gap."]}, "run_times": {"this_property": ["Our DFT code, r²SCAN+rVV10 single point with Bader charges (36 atoms, 96 k-points, spin-polarised): 1.9 min on 16 vCPUs (Intel Xeon)."]}}